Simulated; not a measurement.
{"material": "P-3m1 BaMg₂P₂(0001) on Ia-3 La₂O₃(110)", "family": "junctions of semiconductors and insulators", "design": {"substrate": "La2O3 Ia-3", "film": "BaMg2P2", "fit": 1}, "method": "One abrupt interface between two stoichiometric slabs in vacuum, at 0 K, with the film strained to the substrate. Indices are on the axes of each space group's standard setting. Each crystal was relaxed beforehand in r²SCAN+rVV10 in VASP. The learned potential PET-MAD ranked its faces and endings, and with D3 chose the arrangement, and but for magnetic metals and some other magnets set the film's thinning and inner displacements and each slab's far face, which DFT holds as they are. r²SCAN+rVV10 in our DFT code (PAW, 480 eV, dipole correction) relaxed up to 6 Å on each side of the interface, and the same atoms of each slab alone, for up to three pairs of endings. The values are those of the pair with the highest work of separation less the cost of its two cuts, which is the potential's less what the bare slabs gain in DFT. Band edges are those of the unstrained bulk crystals in HSE06, plus any spin–orbit shift from r²SCAN in VASP, lined up by the atoms' potentials in each slab's middle, and followed to the interface along any field there.", "check_against_measurements": {"summary": "The valence offsets were compared with published measurements on 103 pairs, whatever face was measured, and the conduction offsets on 40, many of them derived from measured gaps. They were 0.91 and 0.93 eV off (root mean square). Half of the valence offsets were within 0.38 eV, but 19 missed by over 1 eV, and the worst by 3.9 eV. Sorted afterwards, those with a face that is said to be made neutral by a partly filled plane, or with a warning of a field, did no better than predicting no change, and those with a gap of over 6 eV were about 1.2 eV off. The work and the dipole are unchecked. About a fifth of the library was added after this comparison: most of its magnets, ordered alloys and semimetals, every crystal of over 24 atoms, and those with Pr, Nd or a noble gas.", "properties": {"valence offset": {"bar": "missed, with a mean error in a change of 0.92 eV, against a bar of 0.35 and 1.76 for predicting no change", "least_change_taken_as_resolved": "0.95 eV"}, "conduction offset": {"bar": "missed, with a mean error in a change of 0.70 eV, against a bar of 0.35 and 1.42 for predicting no change", "least_change_taken_as_resolved": "0.95 eV"}}}, "warnings": ["Only those faces of La₂O₃ that have small cells were tried, so it may have one of lower energy.", "Nothing tests how far the two crystals would react in time, or whether this interface could be grown. Other faces, endings or oxygen contents can give very different values."], "caution": "Some of these results are doubtful; see the notes after them.", "substrate": {"formula": "La2O3", "space_group": "Ia-3", "lattice_lengths_A": [11.335, 11.335, 11.335], "face": "(110)", "cells_in_the_ending": 1, "outer_planes_before_relaxing": "LaO₃, La₃O₃ at 0.4 Å, La₃O₄ at 2.2 Å, LaO₂ at 2.5 Å", "on_the_relaxed_bare_face": "each element's outermost atom lies at a depth of 0.0 Å for O and 0.1 Å for La", "hse06_gap_eV": 4.91, "r2scan_rvv10_gap_without_spin_orbit_coupling_eV": 3.78, "spin_orbit_coupling_included": true, "bare_ionisation_energy_eV": 5.17, "bare_electron_affinity_eV": 0.26}, "film": {"formula": "BaMg2P2", "space_group": "P-3m1", "lattice_lengths_A": [4.35, 4.35, 7.578], "face": "(0001)", "cells_in_the_ending": 1, "outer_planes_before_relaxing": "Mg, P at 0.8 Å, Ba at 2.9 Å", "on_the_relaxed_bare_face": "each element's outermost atom lies at a depth of 0.0 Å for Mg, 0.6 Å for P and 2.7 Å for Ba", "note": "The lattice lengths are the unstrained crystal's, and the bare levels the strained film's.", "hse06_gap_eV": 1.76, "r2scan_rvv10_gap_without_spin_orbit_coupling_eV": 1.44, "spin_orbit_coupling_included": true, "bare_ionisation_energy_eV": 4.42, "bare_electron_affinity_eV": 2.66}, "fit": "11 cells of BaMg₂P₂(0001) on 2 of La₂O₃(110), with [5-4-10] along [001], in 181.7 Å² and 365 atoms; the film is strained by +3.7% and −2.8% in the plane and −0.1% along its normal", "values": {"valence_offset_eV": 2.4, "conduction_offset_eV": -0.75, "work_of_separation_J_per_m2": 1.19, "shortest_distance_across_A": 1.96, "interface_dipole_eV": 1.65, "alignment": "straddling (type I), with the lower conduction edge in BaMg₂P₂ and the higher valence edge in BaMg₂P₂"}, "standard_errors": {}, "definitions": {"valence_offset_eV": "The film's valence edge less the substrate's.", "conduction_offset_eV": "The film's conduction edge less the substrate's.", "work_of_separation_J_per_m2": "The energy to part the interface into two relaxed slabs, with the film still strained.", "shortest_distance_across_A": "The shortest distance between an atom of the substrate and one of the film.", "interface_dipole_eV": "How far joining raises the film's levels against the substrate's, from where a common vacuum level puts them."}, "search": ["the learned potential PET-MAD, with D3's dispersion, relaxed 64 placings of 2 pairs of endings, and has a work of separation of 1.22 J/m² for this one", "La₂O₃ ends, before relaxing and in one cell of its face, in LaO₃, La₃O₃ at 0.4 Å, La₃O₄ at 2.2 Å, LaO₂ at 2.5 Å", "BaMg₂P₂ ends, before relaxing and in one cell of its face, in Mg, P at 0.8 Å, Ba at 2.9 Å"], "other_endings": ["in the same DFT with La₂O₃ ending in La₃O₄, LaO₂ at 0.4 Å, LaO₃ at 2.0 Å, La₃O₃ at 2.4 Å, which ranks 0.11 J/m² behind: valence offset +2.34 eV, conduction offset −0.81 eV, dipole +1.72 eV and work of separation 1.08 J/m², with a bare ionisation energy of 5.04 eV for La₂O₃ and Mg–O nearest across (its joined cell's furthest atom, of O, moved 0.82 Å)"], "bonding": "shortest distance across 1.96 Å (Mg–O, the film's atom first); contacts within 1.17 times their covalent radii and 0.7 Å of both atoms' shortest: Mg–O 5.5 per nm² at 1.96–2.07 Å, P–La 5.5 per nm² at 2.96–3.43 Å, Mg–La 0.6 per nm² at 3.01 Å", "structure": {"cell_A": [[6.544, 9.255, 0.0], [-13.088, 9.255, 0.0], [0.0, 0.0, 56.0]], "symbols": "La O O O La La O O O La O La O O La La O O La O La O O O La La O O O La O La O O La La O O La O La O O O La La O O O La O La O O La La O O La O La O O O La La O O O La O La O O La La O O La O La O O O La La O O O La O La O O La La O O La O La O O O La La O O O La O La O O La La O O La O La O O O La La O O O La O La O O La La O O La O La O O O La La O O O La O La O O La La O O La O La O O O La La O O O La O La O O La La O O La O La O O O La La O O O La O La O O La La O O La O Mg P Ba P Mg Mg P Ba P Mg Mg P Ba P Mg Mg P Ba P Mg Mg P Ba P Mg Mg P Ba P Mg Mg P Ba P Mg Mg P Ba P Mg Mg P Ba P Mg Mg P Ba P Mg Mg P Ba P Mg Mg P Ba P Mg Mg P Ba P Mg Mg P Ba P Mg Mg P Ba P Mg Mg P Ba P Mg Mg P Ba P Mg Mg P Ba P Mg Mg P Ba P Mg Mg P Ba P Mg Mg P Ba P Mg Mg P Ba P Mg Mg P Ba P Mg Mg P Ba P Mg Mg P Ba P Mg Mg P Ba P Mg Mg P Ba P Mg Mg P Ba P Mg Mg P Ba P Mg Mg P Ba P Mg Mg P Ba P Mg Mg P Ba P Mg Mg P Ba P Mg", "substrate_atoms": 200, "positions_from_the_learned_potential_A": [[1.87, 5.61, 7.56], [5.87, 8.56, 7.66], [-7.52, 10.19, 7.61], [-8.88, 14.8, 7.75], [-8.38, 12.46, 7.8], [-1.84, 7.83, 7.77], [-6.15, 12.77, 8.06], [2.18, 3.46, 7.97], [-0.43, 5.98, 7.85], [-5.23, 10.53, 7.96], [-0.83, 9.18, 9.28], [4.75, 7.07, 9.36], [2.24, 6.88, 9.44], [-0.58, 2.4, 9.59], [-1.57, 4.6, 9.58], [-8.21, 9.25, 9.63], [-5.93, 16.08, 9.68], [-8.82, 11.6, 9.92], [-11.32, 11.45, 9.9], [-5.81, 9.37, 9.93], [-1.45, 7.96, 11.47], [-5.98, 12.73, 11.51], [-8.75, 15.23, 11.5], [-0.54, 5.66, 11.62], [1.82, 6.04, 11.67], [-4.75, 10.68, 11.67], [2.22, 3.69, 11.74], [0.87, 8.36, 11.81], [-12.2, 10.14, 11.82], [-8.35, 12.87, 11.88], [4.17, 9.25, 13.35], [-5.09, 14.01, 13.43], [-2.49, 7.17, 13.44], [-9.03, 11.27, 13.56], [4.91, 6.94, 13.65], [1.64, 2.31, 13.65], [-0.78, 2.61, 13.74], [2.49, 6.72, 13.86], [1.82, 9.12, 13.88], [-7.44, 13.89, 13.95], [-4.72, 10.28, 15.43], [2.38, 3.73, 15.5], [-0.9, 5.52, 15.51], [-12.05, 10.21, 15.59], [-1.82, 7.83, 15.66], [-8.37, 12.46, 15.66], [0.55, 8.24, 15.73], [5.5, 7.94, 15.8], [-7.1, 10.42, 15.81], [1.45, 5.92, 15.89], [-7.33, 13.81, 17.36], [1.45, 2.45, 17.43], [-4.31, 11.53, 17.45], [2.72, 7.07, 17.57], [-8.18, 9.25, 17.66], [-1.64, 4.63, 17.66], [-9.26, 11.44, 17.75], [-2.23, 6.98, 17.87], [-7.99, 16.06, 17.89], [0.78, 4.7, 17.96], [-7.99, 12.59, 19.44], [0.55, 8.09, 19.51], [-12.05, 10.57, 19.52], [-7.1, 10.27, 19.6], [-4.72, 10.68, 19.66], [1.82, 6.05, 19.66], [5.5, 8.3, 19.73], [-5.65, 12.99, 19.81], [-8.92, 14.78, 19.82], [-1.82, 8.23, 19.89], [0.91, 4.64, 21.39], [-8.36, 9.39, 21.46], [-9.03, 11.76, 21.41], [-5.76, 15.92, 21.6], [-11.44, 11.56, 21.65], [-8.16, 16.23, 21.66], [2.49, 7.26, 21.77], [-4.04, 11.31, 21.91], [-1.43, 4.5, 21.89], [-10.72, 9.27, 21.9], [1.85, 5.68, 23.45], [5.67, 8.37, 23.51], [-7.28, 10.19, 23.55], [-8.72, 14.92, 23.6], [-8.26, 12.56, 23.54], [-1.87, 7.71, 23.81], [-5.91, 12.86, 23.72], [-10.68, 12.66, 23.73], [-0.53, 5.77, 23.92], [-5.02, 10.56, 24.01], [-0.86, 9.14, 25.66], [4.71, 7.18, 25.42], [2.29, 6.86, 25.51], [-0.2, 2.49, 25.07], [-5.1, 14.02, 25.56], [-8.12, 9.45, 25.73], [-6.06, 16.15, 25.73], [-8.52, 11.83, 25.72], [-11.05, 11.57, 25.68], [-5.62, 9.16, 25.86], [-1.4, 14.86, 7.56], [-3.95, 8.56, 7.66], [2.3, 10.19, 7.61], [-5.61, 5.54, 7.75], [1.44, 12.46, 7.8], [-5.11, 17.09, 7.77], [-2.88, 3.51, 8.06], [-1.09, 12.71, 7.97], [-3.7, 15.23, 7.85], [4.59, 10.53, 7.96], [-10.64, 9.18, 9.28], [-5.07, 7.07, 9.36], [-7.58, 6.88, 9.44], [-3.85, 11.66, 9.59], [-4.84, 13.86, 9.58], [1.6, 9.25, 9.63], [-2.66, 6.83, 9.68], [1.0, 11.6, 9.92], [-1.5, 11.45, 9.9], [4.0, 9.37, 9.93], [-4.72, 17.21, 11.47], [-2.71, 3.47, 11.51], [-5.48, 5.98, 11.5], [-3.82, 14.91, 11.62], [-7.99, 6.04, 11.67], [-1.47, 1.43, 11.67], [-1.05, 12.94, 11.74], [-8.95, 8.36, 11.81], [-2.39, 10.14, 11.82], [-5.08, 3.62, 11.88], [-5.65, 9.25, 13.35], [-1.82, 4.76, 13.43], [-5.76, 16.42, 13.44], [0.78, 11.27, 13.56], [-4.91, 6.94, 13.65], [-1.64, 11.57, 13.65], [-4.06, 11.86, 13.74], [-7.33, 6.72, 13.86], [-7.99, 9.12, 13.88], [-4.17, 4.64, 13.95], [-1.45, 1.02, 15.43], [-0.9, 12.98, 15.5], [-4.17, 14.77, 15.51], [-2.23, 10.21, 15.59], [-5.09, 17.09, 15.66], [1.45, 12.46, 15.66], [-9.27, 8.24, 15.73], [-4.31, 7.94, 15.8], [2.72, 10.42, 15.81], [-8.37, 5.92, 15.89], [-4.06, 4.56, 17.36], [-1.82, 11.7, 17.43], [-1.04, 2.27, 17.45], [-7.1, 7.07, 17.57], [1.64, 9.25, 17.66], [-4.91, 13.88, 17.66], [0.55, 11.44, 17.75], [-5.5, 16.24, 17.87], [-4.72, 6.81, 17.89], [-2.49, 13.95, 17.96], [-4.72, 3.34, 19.44], [-9.27, 8.09, 19.51], [-2.23, 10.57, 19.52], [2.72, 10.27, 19.6], [-1.45, 1.42, 19.66], [-7.99, 6.05, 19.66], [-4.31, 8.3, 19.73], [-2.38, 3.73, 19.81], [-5.65, 5.53, 19.82], [-11.64, 8.23, 19.89], [-2.44, 13.9, 21.34], [1.43, 9.39, 21.43], [0.76, 11.78, 21.41], [-2.48, 6.65, 21.63], [-1.64, 11.58, 21.6], [-4.92, 6.97, 21.62], [-7.35, 7.24, 21.73], [-0.77, 2.11, 21.81], [-4.75, 13.78, 21.85], [-0.95, 9.24, 22.13], [-1.57, 14.95, 23.38], [-4.15, 8.31, 23.53], [2.33, 10.18, 23.46], [-5.65, 5.57, 23.43], [1.52, 12.53, 23.58], [-5.04, 17.22, 23.73], [-2.65, 3.59, 23.74], [-1.06, 12.62, 23.66], [-3.94, 15.06, 23.86], [-1.78, 1.29, 23.83], [-10.33, 9.55, 24.92], [-5.27, 6.97, 25.26], [-7.87, 7.04, 25.35], [-3.69, 12.12, 25.77], [-1.38, 4.39, 25.69], [1.6, 9.2, 25.48], [-3.08, 6.13, 25.67], [0.87, 11.72, 25.67], [-1.48, 11.38, 25.52], [3.89, 9.45, 25.81], [1.75, 8.46, 48.44], [2.36, 5.96, 47.89], [4.14, 7.64, 45.71], [1.77, 8.5, 43.63], [2.38, 6.0, 42.87], [1.76, 8.47, 41.02], [2.37, 5.98, 40.26], [4.15, 7.66, 38.16], [1.77, 8.5, 36.06], [2.38, 6.0, 35.3], [1.76, 8.47, 33.45], [2.37, 5.98, 32.69], [4.12, 7.65, 30.55], [1.7, 8.61, 28.46], [2.25, 6.2, 27.44], [-2.42, 7.62, 48.44], [-1.81, 5.12, 47.89], [-0.02, 6.8, 45.71], [-2.39, 7.66, 43.63], [-1.79, 5.16, 42.87], [-2.4, 7.63, 41.02], [-1.8, 5.14, 40.26], [-0.01, 6.82, 38.16], [-2.39, 7.66, 36.06], [-1.79, 5.16, 35.3], [-2.4, 7.63, 33.45], [-1.8, 5.14, 32.69], [-0.11, 6.74, 30.41], [-2.68, 7.92, 28.76], [-3.46, 5.9, 27.6], [-3.61, 3.41, 48.44], [3.55, 10.17, 47.89], [-1.21, 2.59, 45.71], [-3.58, 3.45, 43.63], [3.57, 10.21, 42.87], [-3.59, 3.43, 41.02], [3.56, 10.19, 40.26], [-1.2, 2.61, 38.16], [-3.58, 3.45, 36.06], [3.57, 10.21, 35.3], [-3.59, 3.43, 33.45], [3.56, 10.19, 32.69], [-1.24, 2.68, 30.64], [-3.27, 3.41, 28.31], [3.9, 10.14, 27.65], [-5.39, 10.98, 48.44], [-4.78, 8.49, 47.89], [-3.0, 10.16, 45.71], [-5.37, 11.02, 43.63], [-4.76, 8.53, 42.87], [-5.38, 11.0, 41.02], [-4.77, 8.5, 40.26], [-2.99, 10.18, 38.16], [-5.37, 11.02, 36.06], [-4.76, 8.53, 35.3], [-5.38, 11.0, 33.45], [-4.77, 8.5, 32.69], [-3.05, 10.25, 30.7], [-5.67, 11.22, 28.6], [-4.92, 8.98, 27.73], [-6.58, 6.78, 48.44], [-5.97, 4.28, 47.89], [-4.18, 5.96, 45.71], [-6.56, 6.82, 43.63], [-5.95, 4.32, 42.87], [-6.57, 6.79, 41.02], [-5.96, 4.3, 40.26], [-4.18, 5.98, 38.16], [-6.56, 6.82, 36.06], [-5.95, 4.32, 35.3], [-6.57, 6.79, 33.45], [-5.96, 4.3, 32.69], [-4.2, 5.99, 30.78], [-6.07, 6.45, 28.21], [0.97, 12.63, 27.41], [-1.23, 11.82, 48.44], [-0.62, 9.33, 47.89], [1.17, 11.01, 45.71], [-1.2, 11.86, 43.63], [-0.6, 9.37, 42.87], [-1.21, 11.84, 41.02], [-0.61, 9.34, 40.26], [1.18, 11.03, 38.16], [-1.2, 11.86, 36.06], [-0.6, 9.37, 35.3], [-1.21, 11.84, 33.45], [-0.61, 9.34, 32.69], [1.21, 10.97, 30.59], [-1.2, 11.74, 28.45], [-0.81, 9.12, 27.73], [-8.37, 14.35, 48.44], [-7.76, 11.85, 47.89], [-5.97, 13.53, 45.71], [-8.34, 14.39, 43.63], [-7.74, 11.89, 42.87], [-8.35, 14.36, 41.02], [-7.75, 11.87, 40.26], [-5.96, 13.55, 38.16], [-8.34, 14.39, 36.06], [-7.74, 11.89, 35.3], [-8.35, 14.36, 33.45], [-7.75, 11.87, 32.69], [-5.97, 13.63, 30.54], [-8.25, 14.72, 28.16], [-8.01, 12.22, 27.6], [-9.56, 10.14, 48.44], [-8.95, 7.65, 47.89], [-7.16, 9.32, 45.71], [-9.53, 10.18, 43.63], [-8.93, 7.69, 42.87], [-9.54, 10.16, 41.02], [-8.94, 7.66, 40.26], [-7.15, 9.34, 38.16], [-9.53, 10.18, 36.06], [-8.93, 7.69, 35.3], [-9.54, 10.16, 33.45], [-8.94, 7.66, 32.69], [-7.24, 9.38, 30.53], [-9.56, 10.35, 28.53], [-8.32, 6.35, 27.13], [-4.2, 15.19, 48.44], [-3.59, 12.69, 47.89], [-1.81, 14.37, 45.71], [-4.18, 15.23, 43.63], [-3.57, 12.73, 42.87], [-4.19, 15.21, 41.02], [-3.58, 12.71, 40.26], [-1.8, 14.39, 38.16], [-4.18, 15.23, 36.06], [-3.57, 12.73, 35.3], [-4.19, 15.21, 33.45], [-3.58, 12.71, 32.69], [-1.68, 14.32, 30.53], [-3.93, 15.0, 28.3], [-3.61, 12.38, 27.8], [0.56, 4.25, 48.44], [1.17, 1.76, 47.89], [-10.13, 12.69, 45.71], [0.58, 4.29, 43.63], [1.19, 1.8, 42.87], [0.57, 4.27, 41.02], [1.18, 1.77, 40.26], [-10.13, 12.71, 38.16], [0.58, 4.29, 36.06], [1.19, 1.8, 35.3], [0.57, 4.27, 33.45], [1.18, 1.77, 32.69], [-10.03, 12.89, 30.56], [0.72, 4.26, 28.18], [1.14, 1.79, 28.52], [5.91, 9.3, 48.44], [-6.57, 16.06, 47.89], [-11.32, 8.48, 45.71], [5.94, 9.34, 43.63], [-6.55, 16.1, 42.87], [5.92, 9.32, 41.02], [-6.56, 16.07, 40.26], [-11.32, 8.5, 38.16], [5.94, 9.34, 36.06], [-6.55, 16.1, 35.3], [5.92, 9.32, 33.45], [-6.56, 16.07, 32.69], [-11.2, 8.44, 30.65], [6.04, 9.27, 28.69], [-6.13, 16.31, 27.71]], "relaxed_positions_A": [[1.87, 5.61, 7.56], [5.87, 8.56, 7.66], [-7.52, 10.19, 7.61], [-8.88, 14.8, 7.75], [-8.38, 12.46, 7.8], [-1.84, 7.83, 7.77], [-6.15, 12.77, 8.06], [2.18, 3.46, 7.97], [-0.43, 5.98, 7.85], [-5.23, 10.53, 7.96], [-0.83, 9.18, 9.28], [4.75, 7.07, 9.36], [2.24, 6.88, 9.44], [-0.58, 2.4, 9.59], [-1.57, 4.6, 9.58], [-8.21, 9.25, 9.63], [-5.93, 16.08, 9.68], [-8.82, 11.6, 9.92], [-11.32, 11.45, 9.9], [-5.81, 9.37, 9.93], [-1.45, 7.96, 11.47], [-5.98, 12.73, 11.51], [-8.75, 15.23, 11.5], [-0.54, 5.66, 11.62], [1.82, 6.04, 11.67], [-4.75, 10.68, 11.67], [2.22, 3.69, 11.74], [0.87, 8.36, 11.81], [-12.2, 10.14, 11.82], [-8.35, 12.87, 11.88], [4.17, 9.25, 13.35], [-5.09, 14.01, 13.43], [-2.49, 7.17, 13.44], [-9.03, 11.27, 13.56], [4.91, 6.94, 13.65], [1.64, 2.31, 13.65], [-0.78, 2.61, 13.74], [2.49, 6.72, 13.86], [1.82, 9.12, 13.88], [-7.44, 13.89, 13.95], [-4.72, 10.28, 15.43], [2.38, 3.73, 15.5], [-0.9, 5.52, 15.51], [-12.05, 10.21, 15.59], [-1.82, 7.83, 15.66], [-8.37, 12.46, 15.66], [0.55, 8.24, 15.73], [5.5, 7.94, 15.8], [-7.1, 10.42, 15.81], [1.45, 5.92, 15.89], [-7.33, 13.81, 17.36], [1.45, 2.45, 17.43], [-4.31, 11.53, 17.45], [2.72, 7.07, 17.57], [-8.18, 9.25, 17.66], [-1.64, 4.63, 17.66], [-9.26, 11.44, 17.75], [-2.23, 6.98, 17.87], [-7.99, 16.06, 17.89], [0.78, 4.7, 17.96], [-7.99, 12.59, 19.44], [0.55, 8.09, 19.51], [-12.05, 10.57, 19.52], [-7.1, 10.27, 19.6], [-4.72, 10.68, 19.66], [1.82, 6.05, 19.66], [5.5, 8.3, 19.73], [-5.65, 12.99, 19.81], [-8.92, 14.78, 19.82], [-1.82, 8.23, 19.89], [0.9, 4.64, 21.4], [-8.37, 9.4, 21.47], [-9.03, 11.77, 21.42], [-5.76, 15.91, 21.6], [-11.45, 11.56, 21.68], [-8.16, 16.23, 21.67], [2.48, 7.26, 21.78], [-4.06, 11.3, 21.93], [-1.43, 4.49, 21.92], [-10.72, 9.27, 21.9], [1.86, 5.68, 23.48], [5.66, 8.37, 23.53], [-7.3, 10.15, 23.57], [-8.72, 14.91, 23.61], [-8.27, 12.53, 23.6], [-1.87, 7.7, 23.85], [-5.92, 12.85, 23.75], [-10.69, 12.66, 23.76], [-0.53, 5.77, 23.94], [-5.04, 10.56, 24.06], [-0.86, 9.13, 25.68], [4.71, 7.19, 25.44], [2.29, 6.87, 25.54], [-0.21, 2.49, 25.09], [-5.1, 14.04, 25.59], [-8.15, 9.41, 25.75], [-6.05, 16.17, 25.75], [-8.5, 11.79, 25.77], [-11.07, 11.56, 25.74], [-5.66, 9.17, 25.93], [-1.4, 14.86, 7.56], [-3.95, 8.56, 7.66], [2.3, 10.19, 7.61], [-5.61, 5.54, 7.75], [1.44, 12.46, 7.8], [-5.11, 17.09, 7.77], [-2.88, 3.51, 8.06], [-1.09, 12.71, 7.97], [-3.7, 15.23, 7.85], [4.59, 10.53, 7.96], [-10.64, 9.18, 9.28], [-5.07, 7.07, 9.36], [-7.58, 6.88, 9.44], [-3.85, 11.66, 9.59], [-4.84, 13.86, 9.58], [1.6, 9.25, 9.63], [-2.66, 6.83, 9.68], [1.0, 11.6, 9.92], [-1.5, 11.45, 9.9], [4.0, 9.37, 9.93], [-4.72, 17.21, 11.47], [-2.71, 3.47, 11.51], [-5.48, 5.98, 11.5], [-3.82, 14.91, 11.62], [-7.99, 6.04, 11.67], [-1.47, 1.43, 11.67], [-1.05, 12.94, 11.74], [-8.95, 8.36, 11.81], [-2.39, 10.14, 11.82], [-5.08, 3.62, 11.88], [-5.65, 9.25, 13.35], [-1.82, 4.76, 13.43], [-5.76, 16.42, 13.44], [0.78, 11.27, 13.56], [-4.91, 6.94, 13.65], [-1.64, 11.57, 13.65], [-4.06, 11.86, 13.74], [-7.33, 6.72, 13.86], [-7.99, 9.12, 13.88], [-4.17, 4.64, 13.95], [-1.45, 1.02, 15.43], [-0.9, 12.98, 15.5], [-4.17, 14.77, 15.51], [-2.23, 10.21, 15.59], [-5.09, 17.09, 15.66], [1.45, 12.46, 15.66], [-9.27, 8.24, 15.73], [-4.31, 7.94, 15.8], [2.72, 10.42, 15.81], [-8.37, 5.92, 15.89], [-4.06, 4.56, 17.36], [-1.82, 11.7, 17.43], [-1.04, 2.27, 17.45], [-7.1, 7.07, 17.57], [1.64, 9.25, 17.66], [-4.91, 13.88, 17.66], [0.55, 11.44, 17.75], [-5.5, 16.24, 17.87], [-4.72, 6.81, 17.89], [-2.49, 13.95, 17.96], [-4.72, 3.34, 19.44], [-9.27, 8.09, 19.51], [-2.23, 10.57, 19.52], [2.72, 10.27, 19.6], [-1.45, 1.42, 19.66], [-7.99, 6.05, 19.66], [-4.31, 8.3, 19.73], [-2.38, 3.73, 19.81], [-5.65, 5.53, 19.82], [-11.64, 8.23, 19.89], [-2.44, 13.89, 21.34], [1.42, 9.39, 21.44], [0.77, 11.78, 21.42], [-2.48, 6.65, 21.64], [-1.65, 11.56, 21.63], [-4.92, 6.98, 21.64], [-7.35, 7.25, 21.73], [-0.78, 2.1, 21.82], [-4.75, 13.76, 21.88], [-0.94, 9.24, 22.13], [-1.56, 14.94, 23.38], [-4.15, 8.32, 23.57], [2.31, 10.18, 23.5], [-5.64, 5.58, 23.44], [1.5, 12.52, 23.62], [-5.06, 17.21, 23.74], [-2.66, 3.58, 23.76], [-1.07, 12.61, 23.69], [-3.94, 15.06, 23.86], [-1.79, 1.3, 23.88], [-10.35, 9.55, 24.93], [-5.27, 6.98, 25.28], [-7.85, 6.99, 25.38], [-3.73, 12.08, 25.81], [-1.39, 4.39, 25.73], [1.6, 9.21, 25.54], [-3.07, 6.16, 25.69], [0.84, 11.73, 25.72], [-1.49, 11.38, 25.57], [3.9, 9.44, 25.85], [1.74, 8.46, 48.49], [2.35, 5.96, 47.94], [4.13, 7.64, 45.77], [1.76, 8.5, 43.68], [2.37, 6.0, 42.92], [1.75, 8.47, 41.07], [2.36, 5.98, 40.31], [4.14, 7.66, 38.21], [1.76, 8.5, 36.11], [2.37, 6.0, 35.35], [1.75, 8.47, 33.5], [2.36, 5.98, 32.74], [4.11, 7.65, 30.58], [1.69, 8.59, 28.52], [2.25, 6.19, 27.47], [-2.43, 7.62, 48.49], [-1.82, 5.12, 47.94], [-0.03, 6.8, 45.77], [-2.4, 7.66, 43.68], [-1.8, 5.16, 42.92], [-2.41, 7.63, 41.07], [-1.81, 5.14, 40.31], [-0.02, 6.82, 38.21], [-2.4, 7.66, 36.11], [-1.8, 5.16, 35.35], [-2.41, 7.63, 33.5], [-1.81, 5.14, 32.74], [-0.11, 6.75, 30.45], [-2.71, 7.91, 28.81], [-3.45, 5.88, 27.62], [-3.62, 3.41, 48.49], [3.54, 10.17, 47.94], [-1.22, 2.59, 45.77], [-3.59, 3.45, 43.68], [3.56, 10.21, 42.92], [-3.6, 3.43, 41.07], [3.55, 10.18, 40.31], [-1.21, 2.61, 38.21], [-3.59, 3.45, 36.11], [3.56, 10.21, 35.35], [-3.6, 3.43, 33.5], [3.55, 10.18, 32.74], [-1.26, 2.68, 30.68], [-3.27, 3.39, 28.3], [3.92, 10.14, 27.69], [-5.4, 10.98, 48.49], [-4.79, 8.49, 47.94], [-3.0, 10.16, 45.77], [-5.38, 11.02, 43.68], [-4.77, 8.53, 42.92], [-5.39, 11.0, 41.07], [-4.78, 8.5, 40.31], [-3.0, 10.18, 38.21], [-5.38, 11.02, 36.11], [-4.77, 8.53, 35.35], [-5.39, 11.0, 33.5], [-4.78, 8.5, 32.74], [-3.05, 10.25, 30.74], [-5.67, 11.2, 28.7], [-4.93, 8.98, 27.78], [-6.59, 6.78, 48.49], [-5.98, 4.28, 47.94], [-4.19, 5.96, 45.77], [-6.57, 6.82, 43.68], [-5.96, 4.32, 42.92], [-6.58, 6.79, 41.07], [-5.97, 4.3, 40.31], [-4.19, 5.98, 38.21], [-6.57, 6.82, 36.11], [-5.96, 4.32, 35.35], [-6.58, 6.79, 33.5], [-5.97, 4.3, 32.74], [-4.2, 5.99, 30.83], [-6.04, 6.3, 28.21], [0.93, 12.72, 27.46], [-1.24, 11.82, 48.49], [-0.63, 9.33, 47.94], [1.16, 11.0, 45.77], [-1.21, 11.86, 43.68], [-0.61, 9.37, 42.92], [-1.22, 11.84, 41.07], [-0.62, 9.34, 40.31], [1.17, 11.03, 38.21], [-1.21, 11.86, 36.11], [-0.61, 9.37, 35.35], [-1.22, 11.84, 33.5], [-0.62, 9.34, 32.74], [1.2, 10.97, 30.61], [-1.22, 11.72, 28.5], [-0.83, 9.09, 27.76], [-8.37, 14.35, 48.49], [-7.76, 11.85, 47.94], [-5.98, 13.53, 45.77], [-8.35, 14.39, 43.68], [-7.75, 11.89, 42.92], [-8.36, 14.36, 41.07], [-7.76, 11.87, 40.31], [-5.97, 13.55, 38.21], [-8.35, 14.39, 36.11], [-7.75, 11.89, 35.35], [-8.36, 14.36, 33.5], [-7.76, 11.87, 32.74], [-5.97, 13.65, 30.57], [-8.24, 14.72, 28.17], [-7.99, 12.2, 27.65], [-9.56, 10.14, 48.49], [-8.95, 7.65, 47.94], [-7.17, 9.32, 45.77], [-9.54, 10.18, 43.68], [-8.94, 7.69, 42.92], [-9.55, 10.16, 41.07], [-8.95, 7.66, 40.31], [-7.16, 9.34, 38.21], [-9.54, 10.18, 36.11], [-8.94, 7.69, 35.35], [-9.55, 10.16, 33.5], [-8.95, 7.66, 32.74], [-7.27, 9.39, 30.61], [-9.58, 10.35, 28.58], [-8.29, 6.27, 27.15], [-4.21, 15.19, 48.49], [-3.6, 12.69, 47.94], [-1.81, 14.37, 45.77], [-4.19, 15.23, 43.68], [-3.58, 12.73, 42.92], [-4.2, 15.2, 41.07], [-3.59, 12.71, 40.31], [-1.81, 14.39, 38.21], [-4.19, 15.23, 36.11], [-3.58, 12.73, 35.35], [-4.2, 15.2, 33.5], [-3.59, 12.71, 32.74], [-1.69, 14.31, 30.58], [-3.91, 15.0, 28.33], [-3.64, 12.35, 27.84], [0.55, 4.25, 48.49], [1.16, 1.76, 47.94], [-10.14, 12.69, 45.77], [0.57, 4.29, 43.68], [1.18, 1.8, 42.92], [0.56, 4.27, 41.07], [1.17, 1.77, 40.31], [-10.14, 12.71, 38.21], [0.57, 4.29, 36.11], [1.18, 1.8, 35.35], [0.56, 4.27, 33.5], [1.17, 1.77, 32.74], [-10.03, 12.89, 30.61], [0.71, 4.26, 28.2], [1.14, 1.79, 28.57], [5.9, 9.3, 48.49], [-6.58, 16.06, 47.94], [-11.33, 8.48, 45.77], [5.93, 9.34, 43.68], [-6.56, 16.1, 42.92], [5.92, 9.32, 41.07], [-6.57, 16.07, 40.31], [-11.33, 8.5, 38.21], [5.93, 9.34, 36.11], [-6.56, 16.1, 35.35], [5.92, 9.32, 33.5], [-6.57, 16.07, 32.74], [-11.2, 8.45, 30.7], [6.05, 9.27, 28.76], [-6.1, 16.34, 27.73]], "largest_force_eV_per_A": 0.072}, "notes_on_the_results": {"warnings": ["The joined cell has rearranged, moving an atom of Mg in BaMg₂P₂ by 1.8 Å, and another search could end elsewhere."]}, "run_times": ["structure search with the learned potential PET-MAD and D3 (365 atoms): 1,144 s on 16 vCPUs (AMD EPYC).", "r²SCAN+rVV10 potentials and edges of a bulk crystal in our DFT code, 2 runs (5 to 40 atoms): 4 to 14 s each on 16 vCPUs (AMD EPYC).", "HSE06 band edges of a bulk crystal in our DFT code (40 atoms): 18 s on 60 vCPUs (AMD EPYC).", "HSE06 band edges of a bulk crystal in our DFT code (5 atoms): 8 s on 16 vCPUs (AMD EPYC).", "r²SCAN+rVV10 relaxation of a slab in our DFT code, 2 runs (365 atoms): 1,521 to 2,329 s each on 60 vCPUs (Intel Xeon).", "r²SCAN+rVV10 single point of a slab in our DFT code, 2 runs (365 atoms): 356 to 515 s each on 60 vCPUs (Intel Xeon).", "r²SCAN+rVV10 relaxation of a slab in our DFT code, 3 runs (165 to 200 atoms): 216 to 368 s each on 16 vCPUs (AMD EPYC).", "r²SCAN+rVV10 single point of a slab in our DFT code, 3 runs (165 to 200 atoms): 104 to 428 s each on 16 vCPUs (AMD EPYC, Intel Xeon)."]}